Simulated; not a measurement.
{"formula": "Hf2Ta3Ga4", "space_group": "P2_1/c", "property": "plasma frequency and Fermi velocity", "method": {"name": "r²SCAN", "program": "The DFT code and BoltzTraP2 26.3.1", "known_error": "In our tests on 28 metals, its plasma frequencies missed the measured ones by 13% in the median and were mostly too high, most of all in the magnets Fe and FeSn, at 1.7 and 2.6 times the measured."}, "notes": ["BoltzTraP2 interpolated the bands from 490 irreducible k-points. The sums over the Fermi surface are at 300 K, without spin–orbit coupling. The plasma frequency is Drude's, unscreened. All electrons are taken to have one mean free path λ, which isn't calculated. Correlations that make electrons heavier are left out."], "values": {"plasma_frequency_eV": 2.58, "rms_fermi_velocity_1e5_m_per_s": 2.98, "resistivity_times_mean_free_path_1e-16_ohm_m2": 23.8, "lowest_plasma_frequency_eV": 2.35, "highest_plasma_frequency_eV": 2.87, "resistivity_times_mean_free_path_along_best_axis_1e-16_ohm_m2": 19.1, "resistivity_times_mean_free_path_along_worst_axis_1e-16_ohm_m2": 27.7}, "structure": {"cell": {"a": 7.002, "b": 6.988, "c": 6.804, "beta": 110.06}, "sites": [["Hf", "4e", 0.3133, 0.1642, 0.4362], ["Ta", "2a", 0, 0, 0], ["Ta", "4e", 0.2458, 0.6894, 0.2559], ["Ga", "4e", 0.0229, 0.1276, 0.6347], ["Ga", "4e", 0.4255, 0.5296, 0.645]], "relaxed_in": "r²SCAN", "starting_structure": "a guess, made by putting other elements into another crystal's structure, and relaxing or resizing it with learned potentials"}, "ground_state": {"method": "r²SCAN", "program": "dft", "energy_above_hull_meV_per_atom": 0, "magnetic_order": "none"}, "notes_on_the_results": {"notes": ["The plasma frequency is 2.87 eV at 3° from a, 2.49 along b and 2.35 at 3° from the normal to the ab plane, with a root mean square of 2.58. On their own k-mesh, these sums have 0.50 states per eV and atom at the Fermi level.", "The resistivity times λ is 19.1 × 10⁻¹⁶ Ω m² along a, 26.5 along b and 27.7 normal to the ab plane, with a harmonic mean of 23.8."]}, "run_times": {"this_property": ["r²SCAN single point with band energies, 5 runs (18 atoms, 150 k-points): from 25 s (bands at 75 k-points) to 78 s (bands at 198 k-points) on 16 vCPUs, summing to 3.9 min.", "BoltzTraP2, band interpolation and Boltzmann transport, 3 runs (18 atoms, 8 bands): from 2 s (75 irreducible k-points) to 2 s (490 irreducible k-points) on 4 vCPUs (AMD EPYC), summing to 6 s.", "Together these used 63 vCPU-minutes."]}}